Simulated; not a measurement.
{"material": "I4/mmm Ba₂ZrS₄(001) on P-4m2 AlInAs₂(112) [zincblende (110)]", "family": "junctions of semiconductors and insulators", "design": {"substrate": "AlInAs2", "film": "Ba2ZrS4", "fit": 1}, "method": "One abrupt interface between two stoichiometric slabs in vacuum, at 0 K, with the film strained to the substrate. Indices are on the axes of each space group's standard setting. Each crystal was relaxed beforehand in r²SCAN+rVV10 in VASP. The learned potential PET-MAD ranked its faces and endings, and with D3 chose the arrangement, and but for magnetic metals and some other magnets set the film's thinning and inner displacements and each slab's far face, which DFT holds as they are. r²SCAN+rVV10 in our DFT code (PAW, 480 eV, dipole correction) relaxed up to 6 Å on each side of the interface, and the same atoms of each slab alone, for up to three pairs of endings. The values are those of the pair with the highest work of separation less the cost of its two cuts, which is the potential's less what the bare slabs gain in DFT. Band edges are those of the unstrained bulk crystals in HSE06, plus any spin–orbit shift from r²SCAN in VASP, lined up by the atoms' potentials in each slab's middle, and followed to the interface along any field there.", "check_against_measurements": {"summary": "The valence offsets were compared with published measurements on 103 pairs, whatever face was measured, and the conduction offsets on 40, many of them derived from measured gaps. They were 0.91 and 0.93 eV off (root mean square). Half of the valence offsets were within 0.38 eV, but 19 missed by over 1 eV, and the worst by 3.9 eV. Sorted afterwards, those with a face that is said to be made neutral by a partly filled plane, or with a warning of a field, did no better than predicting no change, and those with a gap of over 6 eV were about 1.2 eV off. The work and the dipole are unchecked. About a fifth of the library was added after this comparison: most of its magnets, ordered alloys and semimetals, every crystal of over 24 atoms, and those with Pr, Nd or a noble gas.", "properties": {"valence offset": {"bar": "missed, with a mean error in a change of 0.92 eV, against a bar of 0.35 and 1.76 for predicting no change", "least_change_taken_as_resolved": "0.95 eV"}, "conduction offset": {"bar": "missed, with a mean error in a change of 0.70 eV, against a bar of 0.35 and 1.42 for predicting no change", "least_change_taken_as_resolved": "0.95 eV"}}}, "known_limit": "Our DFT code often warns that a k-mesh, which is shifted off Γ, lacks the crystal's symmetry. For 107 bulk crystals with that warning, the HSE06 gaps were within 0.1 eV of VASP's. Its effect on the slabs is untested.", "warnings": ["AlInAs₂ is a small ordered cell, which stands for a crystal whose mixed atoms are usually disordered. Its gap and band edges may differ from a random one's by a few tenths of an eV.", "Nothing tests how far the two crystals would react in time, or whether this interface could be grown. Other faces, endings or oxygen contents can give very different values."], "caution": "Some of these results are doubtful; see the notes after them.", "substrate": {"formula": "AlInAs2", "space_group": "P-4m2", "lattice_lengths_A": [4.14, 4.14, 5.898], "face": "(112)", "cells_in_the_ending": 1, "outer_planes_before_relaxing": "AlInAs₂, AlInAs₂ at 2.2 Å", "on_the_relaxed_bare_face": "each element's outermost atom lies at a depth of 0.0 Å for As, 0.7 Å for In and 0.8 Å for Al", "hse06_gap_eV": 1.4, "r2scan_rvv10_gap_without_spin_orbit_coupling_eV": 1.22, "spin_orbit_coupling_included": true, "bare_ionisation_energy_eV": 5.35, "bare_electron_affinity_eV": 3.95}, "film": {"formula": "Ba2ZrS4", "space_group": "I4/mmm", "lattice_lengths_A": [4.958, 4.958, 15.764], "face": "(001)", "cells_in_the_ending": 1, "outer_planes_before_relaxing": "S, Ba at 0.3 Å, ZrS₂ at 2.6 Å", "on_the_relaxed_bare_face": "each element's outermost atom lies at a depth of 0.0 Å for S, 0.4 Å for Ba and 2.5 Å for Zr", "note": "The lattice lengths are the unstrained crystal's, and the bare levels the strained film's.", "hse06_gap_eV": 1.36, "r2scan_rvv10_gap_without_spin_orbit_coupling_eV": 0.9, "spin_orbit_coupling_included": true, "bare_ionisation_energy_eV": 4.86, "bare_electron_affinity_eV": 3.5}, "fit": "6 cells of Ba₂ZrS₄(001) on 3 of AlInAs₂(112), with [010] along [20-1], in 146.0 Å² and 258 atoms; the film is strained by +2.5% and −3.5% in the plane and +0.5% along its normal", "values": {"valence_offset_eV": -1.04, "conduction_offset_eV": -1.07, "work_of_separation_J_per_m2": 0.53, "shortest_distance_across_A": 2.25, "interface_dipole_eV": -1.53, "alignment": "staggered (type II), with the lower conduction edge in Ba₂ZrS₄ and the higher valence edge in AlInAs₂"}, "standard_errors": {"valence_offset_eV": 0.2, "conduction_offset_eV": 0.2, "interface_dipole_eV": 0.2}, "definitions": {"valence_offset_eV": "The film's valence edge less the substrate's.", "conduction_offset_eV": "The film's conduction edge less the substrate's.", "work_of_separation_J_per_m2": "The energy to part the interface into two relaxed slabs, with the film still strained.", "shortest_distance_across_A": "The shortest distance between an atom of the substrate and one of the film.", "interface_dipole_eV": "How far joining raises the film's levels against the substrate's, from where a common vacuum level puts them.", "standard_errors": "Rough allowances for tied endings, a field in a slab, charge in r²SCAN's bands or a semimetal's gap on the k-mesh. They aren't statistical, and leave out the method's own error."}, "search": ["the learned potential PET-MAD, with D3's dispersion, relaxed 32 placings, and has a work of separation of 0.56 J/m² for this one", "AlInAs₂ ends, before relaxing and in one cell of its face, in AlInAs₂, AlInAs₂ at 2.2 Å", "Ba₂ZrS₄ ends, before relaxing and in one cell of its face, in S, Ba at 0.3 Å, ZrS₂ at 2.6 Å", "AlInAs₂'s indices are on its ordered cell's axes, and its (112) is the (110) face of its parent zincblende"], "other_endings": [], "bonding": "shortest distance across 2.25 Å (S–Al, the film's atom first); contacts within 1.17 times their covalent radii and 0.7 Å of both atoms' shortest: S–Al 2.1 per nm² at 2.25–2.31 Å, S–As 0.7 per nm² at 2.30 Å, S–In 0.7 per nm² at 2.59 Å, Ba–As 5.5 per nm² at 3.11–3.78 Å, Ba–In 1.4 per nm² at 3.58–3.80 Å", "structure": {"cell_A": [[5.855, 8.311, 0.0], [-11.709, 8.311, 0.0], [0.0, 0.0, 57.6]], "symbols": "As In Al As As In Al As As In Al As As In Al As As In Al As As In Al As As In Al As As In Al As As In Al As As In Al As As In Al As As In Al As As In Al As As In Al As As In Al As As In Al As As In Al As As In Al As As In Al As As In Al As As In Al As As In Al As As In Al As As In Al As As In Al As As In Al As As In Al As As In Al As As In Al As As In Al As As In Al As As In Al As As In Al As S Ba Zr S S Ba S S Ba Zr S S Ba S S Ba Zr S S Ba S S Ba Zr S S Ba S S Ba Zr S S Ba S S Ba Zr S S Ba S S Ba Zr S S Ba S S Ba Zr S S Ba S S Ba Zr S S Ba S S Ba Zr S S Ba S S Ba Zr S S Ba S S Ba Zr S S Ba S S Ba Zr S S Ba S S Ba Zr S S Ba S S Ba Zr S S Ba S S Ba Zr S S Ba S S Ba Zr S S Ba S S Ba Zr S S Ba S", "substrate_atoms": 132, "positions_from_the_learned_potential_A": [[-1.55, 10.13, 6.56], [-6.28, 12.36, 7.32], [-6.29, 8.14, 7.37], [-7.6, 6.2, 6.74], [-10.25, 8.08, 8.89], [-2.91, 10.24, 8.84], [-2.93, 14.41, 8.89], [-4.37, 12.41, 9.08], [-7.33, 6.02, 10.93], [-5.88, 16.51, 11.06], [-5.87, 12.34, 11.06], [-1.5, 10.36, 11.09], [-4.39, 12.27, 13.02], [-2.93, 14.44, 13.11], [-2.93, 10.28, 13.11], [-10.25, 8.29, 13.2], [-1.46, 10.21, 15.1], [-0.0, 12.37, 15.19], [-5.85, 16.53, 15.19], [-7.32, 6.23, 15.28], [-10.25, 8.14, 17.18], [-2.93, 10.31, 17.27], [-2.93, 14.47, 17.27], [-4.39, 12.48, 17.35], [-7.32, 6.08, 19.25], [-5.85, 16.56, 19.34], [-0.0, 12.4, 19.34], [-1.46, 10.42, 19.43], [-4.39, 12.33, 21.33], [-2.93, 14.5, 21.42], [-2.93, 10.34, 21.42], [-4.39, 8.35, 21.51], [-1.49, 10.28, 23.4], [-5.84, 12.43, 23.51], [-11.69, 8.33, 23.48], [-7.29, 6.25, 23.54], [-10.13, 8.25, 25.44], [-3.0, 10.34, 25.53], [-8.73, 6.21, 25.51], [-4.38, 12.57, 25.7], [-7.56, 6.16, 27.6], [-5.63, 7.95, 27.65], [-5.8, 12.96, 27.7], [-1.78, 10.22, 27.81], [-7.4, 10.13, 6.56], [-0.42, 4.05, 7.32], [5.42, 8.14, 7.37], [4.11, 6.2, 6.74], [1.46, 8.08, 8.89], [-8.76, 10.24, 8.84], [2.93, 6.1, 8.89], [1.48, 4.1, 9.08], [-7.33, 14.33, 10.93], [-0.02, 8.2, 11.06], [-0.01, 4.03, 11.06], [-7.36, 10.36, 11.09], [1.46, 3.96, 13.02], [2.93, 6.12, 13.11], [-8.78, 10.28, 13.11], [1.46, 8.29, 13.2], [-7.32, 10.21, 15.1], [-5.85, 12.37, 15.19], [0.0, 8.22, 15.19], [-7.32, 14.54, 15.28], [1.46, 8.14, 17.18], [-8.78, 10.31, 17.27], [2.93, 6.16, 17.27], [1.46, 4.17, 17.35], [-7.32, 14.39, 19.25], [0.0, 8.25, 19.34], [-5.85, 12.4, 19.34], [-7.32, 10.42, 19.43], [1.46, 4.02, 21.33], [2.93, 6.19, 21.42], [-8.78, 10.34, 21.42], [-10.25, 8.35, 21.51], [-7.33, 10.28, 23.46], [0.04, 4.08, 23.54], [-0.06, 8.27, 23.41], [4.45, 6.31, 23.53], [1.51, 8.23, 25.31], [-8.6, 10.41, 25.78], [2.88, 6.18, 25.4], [1.52, 4.2, 25.73], [4.04, 6.18, 27.49], [5.44, 8.26, 27.03], [-0.05, 4.31, 27.64], [-6.8, 10.49, 27.9], [-1.55, 1.82, 6.56], [-0.42, 12.36, 7.32], [-0.43, 8.14, 7.37], [-1.75, 6.2, 6.74], [-4.4, 8.08, 8.89], [2.95, 10.24, 8.84], [-2.93, 6.1, 8.89], [-4.37, 4.1, 9.08], [-1.48, 6.02, 10.93], [-5.88, 8.2, 11.06], [-0.01, 12.34, 11.06], [-1.5, 2.05, 11.09], [-4.39, 3.96, 13.02], [-2.93, 6.12, 13.11], [2.93, 10.28, 13.11], [-4.39, 8.29, 13.2], [-1.46, 1.9, 15.1], [-0.0, 4.06, 15.19], [-5.85, 8.22, 15.19], [-1.46, 6.23, 15.28], [-4.39, 8.14, 17.18], [2.93, 10.31, 17.27], [-2.93, 6.16, 17.27], [-4.39, 4.17, 17.35], [-1.46, 6.08, 19.25], [-5.85, 8.25, 19.34], [-0.0, 4.09, 19.34], [-1.46, 2.11, 19.43], [-4.39, 4.02, 21.33], [-2.93, 6.19, 21.42], [2.93, 10.34, 21.42], [1.46, 8.35, 21.51], [-1.5, 1.96, 23.44], [0.06, 12.39, 23.58], [-5.9, 8.27, 23.46], [-1.48, 6.22, 23.61], [-4.39, 8.13, 25.39], [-2.92, 2.14, 25.66], [-2.99, 6.1, 25.6], [-4.53, 4.17, 25.93], [-1.72, 6.09, 27.68], [-0.51, 8.2, 26.86], [-0.53, 12.32, 27.76], [-1.35, 2.23, 27.79], [-0.9, 11.57, 51.04], [-4.31, 10.89, 50.61], [-0.89, 11.59, 48.5], [-2.36, 9.5, 48.47], [-2.86, 12.95, 48.43], [-4.31, 10.89, 46.2], [-7.73, 10.19, 45.87], [-4.31, 10.89, 43.13], [-7.73, 10.2, 42.8], [-4.31, 10.89, 40.54], [-2.85, 12.97, 40.54], [-2.36, 9.5, 40.54], [-0.9, 11.58, 38.28], [-4.31, 10.88, 37.95], [-0.9, 11.58, 35.21], [-4.31, 10.89, 34.88], [-7.73, 10.19, 32.77], [-6.29, 12.26, 32.68], [-5.77, 8.86, 32.65], [-4.32, 10.72, 30.35], [-7.94, 10.26, 29.89], [3.0, 8.8, 51.04], [-0.4, 8.12, 50.61], [3.01, 8.82, 48.5], [1.54, 6.73, 48.47], [1.04, 10.18, 48.43], [-0.41, 8.12, 46.2], [-3.83, 7.42, 45.87], [-0.41, 8.12, 43.13], [-3.82, 7.43, 42.8], [-0.41, 8.12, 40.54], [1.06, 10.2, 40.54], [1.54, 6.73, 40.54], [3.01, 8.81, 38.28], [-0.41, 8.11, 37.95], [3.0, 8.81, 35.21], [-0.41, 8.12, 34.88], [-3.83, 7.44, 32.68], [-2.33, 9.52, 32.49], [-1.85, 6.08, 32.21], [-0.3, 8.19, 30.42], [-4.3, 7.55, 29.88], [-4.8, 14.34, 51.04], [3.5, 5.35, 50.61], [-4.8, 14.36, 48.5], [-6.27, 12.27, 48.47], [4.95, 7.41, 48.43], [3.49, 5.35, 46.2], [0.08, 4.65, 45.87], [3.49, 5.35, 43.13], [0.08, 4.66, 42.8], [3.49, 5.35, 40.54], [4.96, 7.42, 40.54], [-6.27, 12.27, 40.54], [-4.8, 14.35, 38.28], [3.49, 5.34, 37.95], [-4.8, 14.35, 35.21], [3.5, 5.35, 34.88], [0.08, 4.68, 32.74], [1.54, 6.69, 32.73], [1.99, 3.22, 32.61], [3.49, 5.38, 30.52], [0.52, 4.53, 29.87], [-3.83, 7.42, 51.04], [-7.23, 6.74, 50.61], [-3.82, 7.43, 48.5], [-5.29, 5.34, 48.47], [-5.79, 8.8, 48.43], [-7.24, 6.73, 46.2], [-4.8, 14.35, 45.87], [-7.24, 6.73, 43.13], [-4.8, 14.35, 42.8], [-7.24, 6.74, 40.54], [-5.77, 8.81, 40.54], [-5.29, 5.35, 40.54], [-3.82, 7.43, 38.28], [-7.24, 6.73, 37.95], [-3.83, 7.42, 35.21], [-7.24, 6.73, 34.88], [-4.82, 14.28, 32.78], [-9.22, 8.08, 32.56], [-2.89, 12.88, 32.42], [-7.22, 6.68, 30.64], [-4.96, 13.71, 29.66], [0.08, 4.65, 51.04], [-3.33, 3.97, 50.61], [0.08, 4.66, 48.5], [-1.39, 2.57, 48.47], [-1.88, 6.03, 48.43], [-3.34, 3.96, 46.2], [-0.9, 11.58, 45.87], [-3.34, 3.96, 43.13], [-0.9, 11.58, 42.8], [-3.34, 3.97, 40.54], [-1.87, 6.04, 40.54], [-1.39, 2.58, 40.54], [0.08, 4.66, 38.28], [-3.34, 3.96, 37.95], [0.08, 4.65, 35.21], [-3.34, 3.96, 34.88], [-0.81, 11.63, 32.71], [-5.25, 5.39, 32.81], [1.03, 10.16, 32.75], [-3.08, 3.99, 30.14], [-0.24, 12.0, 30.06], [-7.73, 10.19, 51.04], [0.57, 1.2, 50.61], [-7.72, 10.2, 48.5], [-9.19, 8.11, 48.47], [2.02, 3.26, 48.43], [0.57, 1.19, 46.2], [3.0, 8.81, 45.87], [0.56, 1.19, 43.13], [3.01, 8.81, 42.8], [0.56, 1.19, 40.54], [2.03, 3.27, 40.54], [-9.19, 8.12, 40.54], [-7.73, 10.2, 38.28], [0.56, 1.19, 37.95], [-7.73, 10.19, 35.21], [0.57, 1.19, 34.88], [3.01, 8.8, 32.58], [-1.41, 2.63, 32.54], [5.06, 7.47, 32.42], [0.57, 1.37, 30.41], [2.74, 8.67, 30.16]], "relaxed_positions_A": [[-1.55, 10.13, 6.56], [-6.28, 12.36, 7.32], [-6.29, 8.14, 7.37], [-7.6, 6.2, 6.74], [-10.25, 8.08, 8.89], [-2.91, 10.24, 8.84], [-2.93, 14.41, 8.89], [-4.37, 12.41, 9.08], [-7.33, 6.02, 10.93], [-5.88, 16.51, 11.06], [-5.87, 12.34, 11.06], [-1.5, 10.36, 11.09], [-4.39, 12.27, 13.02], [-2.93, 14.44, 13.11], [-2.93, 10.28, 13.11], [-10.25, 8.29, 13.2], [-1.46, 10.21, 15.1], [0.0, 12.37, 15.19], [-5.85, 16.53, 15.19], [-7.32, 6.23, 15.28], [-10.25, 8.14, 17.18], [-2.93, 10.31, 17.27], [-2.93, 14.47, 17.27], [-4.39, 12.48, 17.35], [-7.32, 6.08, 19.25], [-5.85, 16.56, 19.34], [0.0, 12.4, 19.34], [-1.46, 10.42, 19.43], [-4.39, 12.33, 21.33], [-2.93, 14.5, 21.42], [-2.93, 10.34, 21.42], [-4.39, 8.35, 21.51], [-1.49, 10.27, 23.4], [-5.84, 12.43, 23.51], [-11.69, 8.33, 23.48], [-7.29, 6.24, 23.54], [-10.15, 8.24, 25.46], [-3.0, 10.31, 25.53], [-8.73, 6.21, 25.52], [-4.37, 12.55, 25.69], [-7.56, 6.18, 27.62], [-5.61, 7.95, 27.67], [-5.81, 12.94, 27.69], [-1.78, 10.23, 27.83], [-7.4, 10.13, 6.56], [-0.42, 4.05, 7.32], [5.42, 8.14, 7.37], [4.11, 6.2, 6.74], [1.46, 8.08, 8.89], [-8.76, 10.24, 8.84], [2.93, 6.1, 8.89], [1.48, 4.1, 9.08], [-7.33, 14.33, 10.93], [-0.02, 8.2, 11.06], [-0.01, 4.03, 11.06], [-7.36, 10.36, 11.09], [1.46, 3.96, 13.02], [2.93, 6.12, 13.11], [-8.78, 10.28, 13.11], [1.46, 8.29, 13.2], [-7.32, 10.21, 15.1], [-5.85, 12.37, 15.19], [0.0, 8.22, 15.19], [-7.32, 14.54, 15.28], [1.46, 8.14, 17.18], [-8.78, 10.31, 17.27], [2.93, 6.16, 17.27], [1.46, 4.17, 17.35], [-7.32, 14.39, 19.25], [0.0, 8.25, 19.34], [-5.85, 12.4, 19.34], [-7.32, 10.42, 19.43], [1.46, 4.02, 21.33], [2.93, 6.19, 21.42], [-8.78, 10.34, 21.42], [-10.25, 8.35, 21.51], [-7.33, 10.27, 23.46], [0.03, 4.06, 23.53], [-0.06, 8.26, 23.42], [4.44, 6.31, 23.53], [1.5, 8.23, 25.33], [-8.62, 10.4, 25.78], [2.88, 6.18, 25.41], [1.5, 4.18, 25.72], [4.01, 6.15, 27.51], [5.42, 8.22, 27.11], [-0.06, 4.31, 27.65], [-6.78, 10.47, 27.87], [-1.55, 1.82, 6.56], [-0.42, 12.36, 7.32], [-0.43, 8.14, 7.37], [-1.75, 6.2, 6.74], [-4.4, 8.08, 8.89], [2.95, 10.24, 8.84], [-2.93, 6.1, 8.89], [-4.37, 4.1, 9.08], [-1.48, 6.02, 10.93], [-5.88, 8.2, 11.06], [-0.01, 12.34, 11.06], [-1.5, 2.05, 11.09], [-4.39, 3.96, 13.02], [-2.93, 6.12, 13.11], [2.93, 10.28, 13.11], [-4.39, 8.29, 13.2], [-1.46, 1.9, 15.1], [0.0, 4.06, 15.19], [-5.85, 8.22, 15.19], [-1.46, 6.23, 15.28], [-4.39, 8.14, 17.18], [2.93, 10.31, 17.27], [-2.93, 6.16, 17.27], [-4.39, 4.17, 17.35], [-1.46, 6.08, 19.25], [-5.85, 8.25, 19.34], [0.0, 4.09, 19.34], [-1.46, 2.11, 19.43], [-4.39, 4.02, 21.33], [-2.93, 6.19, 21.42], [2.93, 10.34, 21.42], [1.46, 8.35, 21.51], [-1.51, 1.95, 23.44], [0.05, 12.39, 23.57], [-5.9, 8.26, 23.46], [-1.47, 6.22, 23.61], [-4.39, 8.11, 25.39], [-2.92, 2.13, 25.68], [-2.97, 6.11, 25.6], [-4.54, 4.17, 25.92], [-1.73, 6.09, 27.71], [-0.5, 8.2, 26.9], [-0.54, 12.34, 27.78], [-1.36, 2.22, 27.81], [-0.88, 11.58, 51.07], [-4.28, 10.9, 50.64], [-0.87, 11.6, 48.52], [-2.34, 9.51, 48.5], [-2.84, 12.96, 48.46], [-4.29, 10.9, 46.23], [-7.71, 10.2, 45.9], [-4.29, 10.9, 43.16], [-7.7, 10.21, 42.82], [-4.29, 10.9, 40.57], [-2.82, 12.98, 40.57], [-2.34, 9.52, 40.57], [-0.87, 11.59, 38.31], [-4.29, 10.9, 37.98], [-0.88, 11.59, 35.24], [-4.29, 10.9, 34.9], [-7.71, 10.2, 32.79], [-6.26, 12.26, 32.71], [-5.75, 8.85, 32.65], [-4.32, 10.74, 30.39], [-7.91, 10.29, 29.87], [3.03, 8.81, 51.07], [-0.38, 8.13, 50.64], [3.03, 8.83, 48.52], [1.56, 6.74, 48.5], [1.07, 10.19, 48.46], [-0.39, 8.13, 46.23], [-3.8, 7.43, 45.9], [-0.39, 8.13, 43.16], [-3.8, 7.44, 42.82], [-0.39, 8.13, 40.57], [1.08, 10.21, 40.57], [1.56, 6.75, 40.57], [3.03, 8.82, 38.31], [-0.39, 8.13, 37.98], [3.03, 8.82, 35.24], [-0.38, 8.13, 34.9], [-3.81, 7.43, 32.72], [-2.3, 9.52, 32.56], [-1.84, 6.07, 32.19], [-0.28, 8.21, 30.47], [-4.27, 7.57, 29.86], [-4.78, 14.35, 51.07], [3.52, 5.36, 50.64], [-4.77, 14.37, 48.52], [-6.24, 12.28, 48.5], [4.97, 7.42, 48.46], [3.52, 5.36, 46.23], [0.1, 4.66, 45.9], [3.52, 5.36, 43.16], [0.1, 4.67, 42.82], [3.52, 5.36, 40.57], [4.98, 7.44, 40.57], [-6.24, 12.29, 40.57], [-4.78, 14.36, 38.31], [3.51, 5.36, 37.98], [-4.78, 14.36, 35.24], [3.52, 5.36, 34.9], [0.1, 4.7, 32.76], [1.55, 6.72, 32.76], [2.03, 3.26, 32.61], [3.5, 5.38, 30.55], [0.53, 4.53, 29.86], [-3.8, 7.43, 51.07], [-7.21, 6.75, 50.64], [-3.8, 7.44, 48.52], [-5.27, 5.36, 48.5], [-5.76, 8.81, 48.46], [-7.22, 6.74, 46.23], [-4.78, 14.36, 45.9], [-7.22, 6.74, 43.16], [-4.78, 14.36, 42.82], [-7.22, 6.75, 40.57], [-5.75, 8.82, 40.57], [-5.27, 5.36, 40.57], [-3.8, 7.44, 38.31], [-7.22, 6.74, 37.98], [-3.8, 7.44, 35.24], [-7.21, 6.75, 34.9], [-4.79, 14.3, 32.81], [-9.2, 8.1, 32.59], [-2.86, 12.91, 32.43], [-7.19, 6.69, 30.67], [-4.95, 13.71, 29.62], [0.1, 4.66, 51.07], [-3.31, 3.98, 50.64], [0.1, 4.67, 48.52], [-1.36, 2.59, 48.5], [-1.86, 6.04, 48.46], [-3.31, 3.97, 46.23], [-0.88, 11.59, 45.9], [-3.32, 3.97, 43.16], [-0.87, 11.59, 42.82], [-3.31, 3.98, 40.57], [-1.85, 6.05, 40.57], [-1.36, 2.59, 40.57], [0.1, 4.67, 38.31], [-3.32, 3.97, 37.98], [0.1, 4.67, 35.24], [-3.31, 3.98, 34.9], [-0.81, 11.63, 32.73], [-5.22, 5.39, 32.83], [1.07, 10.2, 32.74], [-3.09, 3.92, 30.22], [-0.26, 11.99, 30.05], [-7.71, 10.2, 51.07], [0.6, 1.21, 50.64], [-7.7, 10.21, 48.52], [-9.17, 8.13, 48.5], [2.04, 3.27, 48.46], [0.59, 1.2, 46.23], [3.03, 8.82, 45.9], [0.59, 1.2, 43.16], [3.03, 8.82, 42.82], [0.59, 1.21, 40.57], [2.05, 3.28, 40.57], [-9.17, 8.13, 40.57], [-7.7, 10.21, 38.31], [0.59, 1.2, 37.98], [-7.71, 10.21, 35.24], [0.59, 1.21, 34.9], [3.04, 8.81, 32.58], [-1.37, 2.63, 32.62], [5.06, 7.44, 32.45], [0.58, 1.37, 30.47], [2.77, 8.71, 30.16]], "largest_force_eV_per_A": 0.076}, "notes_on_the_results": {"warnings": ["The slab of Ba₂ZrS₄ carries a field, by which its levels are put 0.32 eV lower at the interface than in its middle. The values are less sure for that.", "In r²SCAN's narrower gaps the two crystals' bands overlap, so charge that passes between them may make the offsets too small."]}, "run_times": ["structure search with the learned potential PET-MAD and D3 (258 atoms): 434 s on 16 vCPUs (AMD EPYC).", "r²SCAN+rVV10 potentials and edges of a bulk crystal in our DFT code, 2 runs (4 to 7 atoms): 4 to 7 s each on 16 vCPUs (AMD EPYC).", "HSE06 band edges of a bulk crystal in our DFT code, 2 runs (4 to 7 atoms): 7 to 10 s each on 16 vCPUs (AMD EPYC).", "r²SCAN+rVV10 relaxation of a slab in our DFT code, 3 runs (126 to 258 atoms): 156 to 1,322 s each on 16 vCPUs (AMD EPYC, Intel Xeon).", "r²SCAN+rVV10 single point of a slab in our DFT code, 3 runs (126 to 258 atoms): 81 to 630 s each on 16 vCPUs (AMD EPYC, Intel Xeon)."]}